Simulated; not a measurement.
{"series": "Defects between the sites in wurtzite ZnO, at the charge 0", "what_changes": "the guest", "about": "These values are gathered from the members' own records, and the series may have further members that aren't given here. A pair of members is compared in the methods that have both. The methods disagree on it if two put it in opposite orders, each by more than any stated margin, and it's otherwise too close to tell if one is within that margin. Signs are counted likewise. A percentage is null where the mean size is within the margin. Agreement between methods doesn't show that they're right.", "quantities": [{"quantity": "the relaxation volume, in Å³", "methods_and_checks": ["Plane-wave PAW DFT, from supercells' stresses, with each method on its own lattice. Against measurements, and as a share of their mean size, HSE06 missed the volumes of 12 dopants in Si, Ge, GaAs and diamond by 20% on average, the pressure shifts of 16 levels in Si, Ge, GaAs and InP by 19%, and the traceless dipoles of 6 defects in Si and diamond by 26%, with every clear sign right. Most of those levels' shifts are largely the band's own. No other host was checked, and so no oxide or nitride."], "members": [{"member": "an interstitial N", "HSE06": 12.1, "DD-r²SCAN": 11.6, "r²SCAN": 11.5}, {"member": "an interstitial O", "HSE06": 11.2, "DD-r²SCAN": 10.7, "r²SCAN": 10.8, "HSEsol": 10.6}], "agreement": {"margin": 0.7, "all methods": {"on_each_member's_sign": {"agree": 2, "disagree": 0}, "on_each_pair's_order": {"agree": 0, "disagree": 0, "too_close_to_tell": 1}}, "DD-r²SCAN against HSE06": {"on_each_member's_sign": {"agree": 2, "disagree": 0}, "on_each_pair's_order": {"agree": 1, "disagree": 0}, "mean_difference": -0.5, "mean_absolute_difference_as_percent_of_the_mean_size": 4.3, "mean_absolute_difference_in_changes_between_members_as_percent_of_their_mean_size": 0.0}, "r²SCAN against HSE06": {"on_each_member's_sign": {"agree": 2, "disagree": 0}, "on_each_pair's_order": {"agree": 0, "disagree": 0, "too_close_to_tell": 1}, "mean_difference": -0.5, "mean_absolute_difference_as_percent_of_the_mean_size": 4.3, "mean_absolute_difference_in_changes_between_members_as_percent_of_their_mean_size": 22.2}}}]}